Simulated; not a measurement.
{"property": "energy of slip along a plane", "host": "RhAl", "host_structure": "B2", "slip": "slip by [0 0 1] on (1 1 0)", "series": ["The slip by [0 0 1] on (1 1 0) in B2 crystals", "Slip in B2 RhAl"], "definition": "It's the generalised stacking-fault energy: the excess over the perfect crystal, for each unit of area, as the crystal above a plane slips on that below. Its highest value is the unstable fault energy, and isn't a dislocation's Peierls barrier. On the straight path the atoms and the cell relax only along the normal. Its second half mirrors its first. On the free path they also relax sideways, at right angles to the vector. No atom relaxes along the vector, and the plane keeps its smallest cell, so a lower route may exist.", "method": "r²SCAN, with plane waves and PAW, in a leaning periodic cell of 20 atoms with no vacuum, and one slip plane in its 21 Å. The learned potential PET-MAD mapped 121 shifts, up to 1.0 Å to either side of the straight path. Its lowest route gave the free path's starts. The plane waves faded out smoothly about a cutoff of 450 eV, with Gaussian smearing of 0.2 eV, and energies are taken to zero width. It was relaxed on 11×8×2 (generalised) k-points, and its energy is on 19×13×2 (generalised). The DFT code's search for lower electronic states ran on each final structure, and included magnetic ones. PBEsol, RPBE and LDA repeated the highest points as single points on r²SCAN's structures, at 360, 360 and 360 eV. The structures were scaled by 0.998 for PBEsol, 1.014 for RPBE and 0.990 for LDA, which brings the pure host to that functional's own volume. There is no spin–orbit coupling, and no vibration or temperature. Neighbours are listed out to 3.15 Å, or to 1.22 times the nearest one's distance if that is more.", "known_errors": "The energy of slip hasn't been checked against measurements. Cells half as long again moved six curves' tops by 0.3% on average. A search on a wider grid, with about four times the points, found no lower unbroken path for any of 20 curves drawn at random.", "geometry_r2SCAN": {"vector_in_the_printed_cells_ang": [-2.979, 0.0, 0.0], "its_length_ang": 2.979, "gap_between_the_atomic_planes_ang": 2.106}, "straight_path": {"highest_energy_mJ_per_m2": {"r2SCAN": 1561, "PBEsol": 1518, "RPBE": 1293, "LDA": 1550}, "agreement": "The methods agree on the sign. They span 268, or 18% of their mean size.", "its_share_of_the_vector": 0.5, "steepest_slope_r2SCAN_GPa": 16.63, "curve_r2SCAN": {"share_of_the_vector": [0.1, 0.2, 0.3, 0.4, 0.5], "energy_mJ_per_m2": [214, 680, 1139, 1450, 1561], "restoring_stress_GPa": [13.06, 16.48, 13.21, 7.06, 0.0], "expansion_along_the_normal_ang": [0.04, 0.13, 0.23, 0.29, 0.31], "shortest_distance_across_the_plane_ang": ["Rh–Al 2.46", "Rh–Al 2.43", "Rh–Al 2.44", "Rh–Al 2.45", "Rh–Al 2.46"]}, "at_the_highest_point_r2SCAN": {"on_the_coarser_mesh_mJ_per_m2": 1567, "nearest_inequivalent_atoms": [{"element": "Rh", "height_ang": -3.28, "neighbours_ang": "2 Al at 2.538, 2 Al at 2.564, 4 Al at 2.581, 2 Rh at 2.956, 2 Rh at 2.979, 2 Rh at 3.034", "bader_charge_e": -2.26}, {"element": "Al", "height_ang": -3.2, "neighbours_ang": "6 Rh at 2.580, 2 Rh at 2.618, 2 Al at 2.888, 2 Al at 2.979, 2 Al at 3.021", "bader_charge_e": 2.14}, {"element": "Al", "height_ang": -1.23, "neighbours_ang": "1 Rh at 2.455, 2 Rh at 2.538, 4 Rh at 2.583, 2 Al at 2.888, 2 Al at 2.979", "bader_charge_e": 1.97}, {"element": "Rh", "height_ang": -1.1, "neighbours_ang": "1 Al at 2.455, 2 Al at 2.578, 4 Al at 2.583, 2 Rh at 2.979, 2 Rh at 3.034", "bader_charge_e": -1.92}, {"element": "Rh", "height_ang": 1.23, "neighbours_ang": "1 Al at 2.455, 2 Al at 2.578, 4 Al at 2.583, 2 Rh at 2.979, 2 Rh at 3.034", "bader_charge_e": -1.92}, {"element": "Al", "height_ang": 1.36, "neighbours_ang": "1 Rh at 2.455, 2 Rh at 2.538, 4 Rh at 2.583, 2 Al at 2.888, 2 Al at 2.979", "bader_charge_e": 1.97}], "cell_ang": [[2.979, 0.0, 0.0], [0.0, 4.213, 0.0], [-1.489, 0.0, 21.377]], "atoms_ang": ["Rh 0.000 2.106 1.030", "Al 1.489 0.000 1.028", "Rh 0.000 0.000 3.131", "Al 1.489 2.106 3.142", "Rh 0.000 2.106 5.243", "Al 1.489 0.000 5.231", "Rh 0.000 0.000 7.318", "Al 1.489 2.106 7.397", "Rh 0.000 2.106 9.501", "Al 1.489 0.000 9.373", "Rh 1.489 0.000 11.829", "Al 0.000 2.106 11.956", "Rh 1.489 2.106 14.012", "Al 0.000 0.000 13.933", "Rh 1.489 0.000 16.086", "Al 0.000 2.106 16.099", "Rh 1.489 2.106 18.199", "Al 0.000 0.000 18.188", "Rh 1.489 0.000 20.300", "Al 0.000 2.106 20.302"]}}, "free_path": "It leapt 1.0 Å sideways between two points, past a ridge that wasn't calculated, so it gives no barrier.", "perfect_crystal_r2SCAN": {"space_group": "Pm-3m (221)", "unstrained_cell_to_which_the_indices_refer": {"a_ang": 2.979, "b_ang": 2.979, "c_ang": 2.979, "alpha": 90.0, "beta": 90.0, "gamma": 90.0}, "bulk_modulus_at_fixed_shape_and_sites_GPa": 213, "atoms": [{"element": "Rh", "neighbours_ang": "8 Al at 2.580, 6 Rh at 2.979", "bader_charge_e": -2.14}, {"element": "Al", "neighbours_ang": "8 Rh at 2.580, 6 Al at 2.979", "bader_charge_e": 2.15}]}, "run_times": ["r²SCAN relaxation of the perfect crystal, in the DFT code (2 atoms): 13 s on 8 vCPUs (AMD EPYC).", "a search of paths of slip on the learned potential PET-MAD (12 atoms): 22 s on 16 vCPUs (AMD EPYC).", "r²SCAN single points of the perfect crystal, in the DFT code (20 atoms): 65 s on 8 vCPUs (AMD EPYC).", "r²SCAN relaxations and single points along a slip, in the DFT code, 3 runs (20 atoms): 265 to 1,335 s each on 16 vCPUs (AMD EPYC).", "PBEsol search for the perfect crystal's volume, in the DFT code (2 atoms): 5 s on 8 vCPUs (AMD EPYC).", "PBEsol single points on r²SCAN's structures, in the DFT code (20 atoms): 81 s on 16 vCPUs (AMD EPYC).", "RPBE search for the perfect crystal's volume, in the DFT code (2 atoms): 7 s on 8 vCPUs (AMD EPYC).", "RPBE single points on r²SCAN's structures, in the DFT code (20 atoms): 86 s on 16 vCPUs (AMD EPYC).", "LDA search for the perfect crystal's volume, in the DFT code (2 atoms): 5 s on 8 vCPUs (AMD EPYC).", "LDA single points on r²SCAN's structures, in the DFT code (20 atoms): 75 s on 16 vCPUs (AMD EPYC)."]}